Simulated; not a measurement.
{"series": "Local modes of Zr_Al–N_i in wurtzite AlN, by charge", "what_changes": "the charge", "about": "These values are gathered from the members' own records, and the series may have further members that aren't given here. A pair of members is compared in the methods that have both. The methods disagree on it if two put it in opposite orders, each by more than any stated margin, and it's otherwise too close to tell if one is within that margin. Signs are counted likewise. A percentage is null where the mean size is within the margin. Agreement between methods doesn't show that they're right.", "quantities": [{"quantity": "the harmonic wavenumber of the highest local vibrational mode of the defect's light atoms and their neighbours, in cm⁻¹", "methods_and_checks": ["Plane-wave PAW DFT in VASP, by finite displacements, in cells of 64 to 224 sites. Each method relaxes the defect itself, on one fixed lattice. A mode counts as local only outside the host's phonon bands, so a defect with none may still vibrate faster than one whose mode lies in a gap between them. Another method's value is for the mode that is highest in r²SCAN, though it may not be that method's own highest. It's r²SCAN's value times their ratio, which may be from a smaller cell or fewer k-points. A small v is a vacancy. For modes of heavier atoms, r²SCAN passed a check against 45 measured lines in semiconductors, with none in an oxide. It found no mode for one. Its harmonic values of the rest were 2.0% off on average and 9% at worst, and its changes between defects in one host were 8% off, with the right sign in 269 of the 270 that were over 3%. HSE06 was about 2% off, and PBEsol and RPBE 3 to 4% too low."], "members": [{"member": "-2", "note": "In r²SCAN it lies 21% above the host's phonon bands. The light atom with the largest share is N (10%), which is nearest to Al at 1.94 Å and Al at 1.98 Å.", "r²SCAN": 1084.0, "HSE06": 1083.0, "PBEsol": 1052.0, "RPBE": 1059.0}, {"member": "0", "note": "In r²SCAN it lies 25% above the host's phonon bands. The light atom with the largest share is N (45%), which is nearest to N at 1.48 Å and Al at 1.78 Å.", "r²SCAN": 1124.0, "HSE06": 1162.0, "PBEsol": 1105.0, "RPBE": 1095.0}, {"member": "+1", "note": "In r²SCAN it lies 45% above the host's phonon bands. The light atom with the largest share is N (46%), which is nearest to N at 1.35 Å and Al at 1.83 Å. Its structure changed much as it was relaxed.", "r²SCAN": 1307.0, "PBEsol": 1275.0, "RPBE": 1262.0}], "agreement": {"margin": 10.0, "all methods": {"on_each_member's_sign": {"agree": 3, "disagree": 0}, "on_each_pair's_order": {"agree": 3, "disagree": 0}}, "PBEsol against r²SCAN": {"on_each_member's_sign": {"agree": 3, "disagree": 0}, "on_each_pair's_order": {"agree": 3, "disagree": 0}, "mean_difference": -27.7, "mean_absolute_difference_as_percent_of_the_mean_size": 2.4, "mean_absolute_difference_in_changes_between_members_as_percent_of_their_mean_size": 5.8}, "RPBE against r²SCAN": {"on_each_member's_sign": {"agree": 3, "disagree": 0}, "on_each_pair's_order": {"agree": 3, "disagree": 0}, "mean_difference": -33.0, "mean_absolute_difference_as_percent_of_the_mean_size": 2.8, "mean_absolute_difference_in_changes_between_members_as_percent_of_their_mean_size": 9.0}, "HSE06 against r²SCAN": {"on_each_member's_sign": {"agree": 2, "disagree": 0}, "on_each_pair's_order": {"agree": 1, "disagree": 0}, "mean_difference": 18.5, "mean_absolute_difference_as_percent_of_the_mean_size": 1.8, "mean_absolute_difference_in_changes_between_members_as_percent_of_their_mean_size": 97.5}}}]}